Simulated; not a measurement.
{"formula": "Zr2NbGe", "space_group": "P4/mmm", "property": "Bader charges", "method": {"name": "r²SCAN, with Bader's analysis of the density", "program": "our DFT code", "known_error": "In our tests on over 100 crystals, our DFT code's and VASP's mean charges of an element differed by 0.01 e in the median, and by about 0.3 e at most, in perchlorates, where our DFT code's match a calculation with all the electrons."}, "notes": ["A Bader charge is not an oxidation state: in a salt it's usually smaller, and in an alloy it also counts how the atoms share the space.", "Our own script averages the atoms' charges, and gives any maximum of the density on a bond between two like atoms of a non-metal or metalloid to those atoms.", "Electrons between the atoms, as in an electride, count as an atom's unless the density has a maximum there."], "values": {"mean_charges_e": {"Zr": 0.98, "Nb": -0.5, "Ge": -1.45}, "mean_basin_volumes_Å3": {"Zr": 16.2, "Nb": 22.1, "Ge": 22.8}}, "structure": {"cell": {"a": 3.545, "c": 6.161}, "sites": [["Zr", "2g", 0, 0, 0.2604], ["Nb", "1c", 0.5, 0.5, 0], ["Ge", "1d", 0.5, 0.5, 0.5]], "relaxed_in": "r²SCAN", "starting_structure": "a guess, made by putting other elements into a known structure and scaling its cell"}, "ground_state": {"method": "r²SCAN", "program": "our DFT code", "energy_above_hull_meV_per_atom": 199, "magnetic_order": "none"}, "run_times": {"this_property": ["Our DFT code, r²SCAN single point with Bader charges (4 atoms, 2,704 k-points): 19 s on 4 vCPUs (AMD EPYC)."]}}